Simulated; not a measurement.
{"material": "P6₃/mmc Re(10-11) on Cmcm Ta₃N₅(110)", "family": "metals on semiconductors and insulators", "design": {"substrate": "Ta3N5", "film": "Re", "fit": 1}, "method": "One abrupt interface between two stoichiometric slabs in vacuum, at 0 K, with the film strained to the substrate. Indices are on the axes of each space group's standard setting. Each crystal was relaxed beforehand in r²SCAN+rVV10 in VASP. The learned potential PET-MAD ranked its faces and endings, and with D3 chose the arrangement, and but for magnetic metals and some other magnets set the film's thinning and inner displacements and each slab's far face, which DFT holds as they are. r²SCAN+rVV10 in our DFT code (PAW, 480 eV, dipole correction) relaxed up to 6 Å on each side of the interface, and the same atoms of each slab alone, for up to three pairs of endings. The values are those of the pair with the highest work of separation less the cost of its two cuts, which is the potential's less what the bare slabs gain in DFT. Band edges are those of the unstrained bulk crystals in HSE06, plus any spin–orbit shift from r²SCAN in VASP, lined up by the atoms' potentials in each slab's middle, and followed to the interface along any field there.", "check_against_measurements": {"summary": "The barriers were compared with published measurements on 249 pairs, whatever face was measured and with a pair's two barriers related by its measured gap, and were 0.45 eV off for electrons and 0.53 for holes (root mean square), with the largest misses on wide gaps. Their differences between two substrates under one metal beat predicting none, though for electrons only narrowly without the gaps of over 5 eV, but those between two metals on one substrate didn't: they were 0.44 eV off against 0.38, though 70% of those measured at 0.2 eV or more had the right sign. The works were compared with those of 62 pairs, mostly from liquid drops on ceramics or glass and then raised by 28% (the median by which the solid metals' calculated surface energies exceed their liquids' measured surface tensions), and were 0.76 J/m² too high on average, most of all on nitrides, SiC and diamond, and their differences were worse than predicting none (1.04 against 0.54 J/m²). The dipole is unchecked. Where two metals' barriers were calculated to differ by 0.65 eV or more, the measured difference was typically a third of that, so a ranking of metals is the calculation's, and may not hold in real contacts. The 25 electron barriers that were calculated at 0.6 eV or less, with 1.5 eV or more for holes, were 0.5 eV too low on average. About a fifth of the library was added after this comparison: most of its magnets, ordered alloys and semimetals, every crystal of over 24 atoms, and those with Pr, Nd or a noble gas. Eleven electron barriers with those metals, seven of them Cr's, were then 0.77 eV off, or 0.43 without Cr on BN, which was 2.2 eV too low. Three more were stopped unfinished.", "properties": {"electron barrier": {"bar": "missed, with an error in a change of substrate of 0.63 eV, against a bar of 0.40 and 1.31 for predicting no change", "least_change_taken_as_resolved": "0.65 eV"}, "hole barrier": {"bar": "missed, with an error in a change of substrate of 0.80 eV, against a bar of 0.40 and 1.71 for predicting no change", "least_change_taken_as_resolved": "0.8 eV"}}, "failed": {"a barrier's change between two metals on one substrate": "an error of 0.44 eV, against a bar of 0.40 and 0.38 for predicting no change", "work of separation": "an error in a change of 1.04 J/m², against a bar of 0.45 and 0.54 for predicting no change"}}, "known_limit": "Against measurements of liquid metals on crystals with a gap, this method's works of separation did worse than predicting no change. They are those of ideal, clean faces, and can be many times the measured ones, above all on diamond, SiC and nitrides. Our DFT code often warns that a k-mesh, which is shifted off Γ, lacks the crystal's symmetry. For 107 bulk crystals with that warning, the HSE06 gaps were within 0.1 eV of VASP's. Its effect on the slabs is untested.", "warnings": ["Nothing tests how far the two crystals would react in time, or whether this interface could be grown. Other faces, endings or oxygen contents can give very different values."], "caution": "Some of these results are doubtful; see the notes after them.", "substrate": {"formula": "Ta3N5", "space_group": "Cmcm", "lattice_lengths_A": [3.874, 10.24, 10.272], "face": "(110)", "cells_in_the_ending": 1, "outer_planes_before_relaxing": "N₃, Ta₃ at 0.6 Å, N₂ at 0.9 Å, N₂ at 1.3 Å", "on_the_relaxed_bare_face": "each element's outermost atom lies at a depth of 0.0 Å for N and 0.5 Å for Ta", "hse06_gap_eV": 2.24, "r2scan_rvv10_gap_without_spin_orbit_coupling_eV": 1.58, "spin_orbit_coupling_included": true, "bare_ionisation_energy_eV": 6.24, "bare_electron_affinity_eV": 4.01}, "film": {"formula": "Re", "space_group": "P6_3/mmc", "lattice_lengths_A": [2.751, 2.751, 4.448], "face": "(10-11)", "cells_in_the_ending": 1, "outer_planes_before_relaxing": "Re, Re at 0.4 Å, Re at 2.1 Å, Re at 2.5 Å", "note": "The lattice lengths are the unstrained crystal's, and the bare levels the strained film's.", "bare_work_function_eV": 5.12}, "fit": "4 cells of Re(10-11) on 1 of Ta₃N₅(110), with [1-210] along [1-10], in 56.2 Å² and 160 atoms; the film is strained by +1.8% and −0.5% in the plane and −0.5% along its normal", "values": {"electron_barrier_eV": 0.19, "hole_barrier_eV": 2.05, "work_of_separation_J_per_m2": 3.02, "shortest_distance_across_A": 2.05, "interface_dipole_eV": 0.92}, "standard_errors": {"electron_barrier_eV": 0.2, "hole_barrier_eV": 0.2, "interface_dipole_eV": 0.2}, "definitions": {"electron_barrier_eV": "The substrate's conduction edge less the Fermi level.", "hole_barrier_eV": "The Fermi level less the substrate's valence edge.", "work_of_separation_J_per_m2": "The energy to part the interface into two relaxed slabs, with the film still strained.", "shortest_distance_across_A": "The shortest distance between an atom of the substrate and one of the film.", "interface_dipole_eV": "How far joining raises the film's levels against the substrate's, from where a common vacuum level puts them.", "standard_errors": "Rough allowances for tied endings, a field in a slab, charge in r²SCAN's bands or a semimetal's gap on the k-mesh. They aren't statistical, and leave out the method's own error."}, "search": ["the learned potential PET-MAD, with D3's dispersion, relaxed 32 placings, and has a work of separation of 3.33 J/m² for this one", "Ta₃N₅ ends, before relaxing and in one cell of its face, in N₃, Ta₃ at 0.6 Å, N₂ at 0.9 Å, N₂ at 1.3 Å", "Re ends, before relaxing and in one cell of its face, in Re, Re at 0.4 Å, Re at 2.1 Å, Re at 2.5 Å"], "other_endings": [], "bonding": "shortest distance across 2.05 Å (Re–N, the film's atom first); contacts within 1.17 times their covalent radii and 0.7 Å of both atoms' shortest: Re–N 17.8 per nm² at 2.05–2.31 Å, Re–Ta 12.4 per nm² at 2.61–3.11 Å", "structure": {"cell_A": [[5.474, 0.0, 0.0], [0.0, 10.272, 0.0], [0.0, 0.0, 50.4]], "symbols": "N N N Ta Ta Ta N N N N Ta Ta Ta N N N N N N Ta Ta Ta N N N N Ta Ta Ta N N N N N N Ta Ta Ta N N N N Ta Ta Ta N N N N N N Ta Ta Ta N N N N Ta Ta Ta N N N N N N Ta Ta Ta N N N N Ta Ta Ta N N N N N N Ta Ta Ta N N N N Ta Ta Ta N N N N N N Ta Ta Ta N N N N Ta Ta Ta N N N Re Re Re Re Re Re Re Re Re Re Re Re Re Re Re Re Re Re Re Re Re Re Re Re Re Re Re Re Re Re Re Re Re Re Re Re Re Re Re Re Re Re Re Re Re Re Re Re", "substrate_atoms": 112, "positions_from_the_learned_potential_A": [[0.02, 9.51, 7.22], [0.02, 5.9, 7.21], [0.72, 2.57, 7.52], [0.86, 7.7, 7.75], [1.36, 4.5, 7.94], [1.37, 0.64, 7.94], [2.43, 9.01, 8.05], [2.42, 6.4, 8.06], [3.3, 1.21, 8.42], [3.3, 3.93, 8.41], [4.07, 5.76, 8.69], [4.07, 9.65, 8.7], [4.64, 2.57, 8.97], [5.16, 7.7, 9.24], [0.37, 0.75, 9.5], [0.37, 4.38, 9.5], [3.91, 9.51, 10.81], [3.91, 5.9, 10.81], [4.57, 2.57, 11.06], [4.96, 7.7, 11.27], [0.09, 4.53, 11.5], [0.09, 0.61, 11.5], [0.92, 9.05, 11.85], [0.92, 6.36, 11.85], [1.83, 1.22, 12.12], [1.83, 3.91, 12.12], [2.66, 5.75, 12.43], [2.66, 9.66, 12.43], [3.27, 2.57, 12.66], [3.65, 7.7, 12.8], [4.33, 0.76, 13.06], [4.33, 4.38, 13.06], [2.53, 9.52, 14.45], [2.53, 5.89, 14.45], [3.21, 2.57, 14.71], [3.6, 7.7, 14.86], [4.2, 4.52, 15.09], [4.2, 0.62, 15.09], [5.03, 9.05, 15.4], [5.03, 6.36, 15.4], [0.46, 1.22, 15.74], [0.46, 3.91, 15.74], [1.29, 5.75, 16.05], [1.29, 9.66, 16.05], [1.89, 2.57, 16.28], [2.28, 7.7, 16.43], [2.96, 0.76, 16.69], [2.96, 4.38, 16.69], [1.16, 9.52, 18.08], [1.16, 5.89, 18.08], [1.84, 2.57, 18.33], [2.23, 7.7, 18.48], [2.83, 4.52, 18.71], [2.83, 0.62, 18.71], [3.66, 9.05, 19.02], [3.66, 6.36, 19.02], [4.56, 1.22, 19.36], [4.56, 3.91, 19.36], [5.39, 5.75, 19.68], [5.39, 9.66, 19.68], [0.52, 2.57, 19.91], [0.91, 7.7, 20.05], [1.59, 0.76, 20.31], [1.59, 4.38, 20.31], [5.26, 9.52, 21.7], [5.26, 5.89, 21.7], [0.47, 2.57, 21.96], [0.86, 7.7, 22.1], [1.46, 4.52, 22.33], [1.46, 0.62, 22.33], [2.29, 9.05, 22.65], [2.29, 6.36, 22.65], [3.19, 1.22, 22.99], [3.19, 3.91, 22.99], [4.02, 5.75, 23.3], [4.02, 9.66, 23.3], [4.63, 2.57, 23.53], [5.01, 7.7, 23.67], [0.22, 0.76, 23.93], [0.22, 4.38, 23.93], [3.89, 9.52, 25.32], [3.89, 5.89, 25.32], [4.58, 2.57, 25.58], [4.96, 7.7, 25.73], [0.09, 4.52, 25.96], [0.09, 0.62, 25.96], [0.93, 9.04, 26.27], [0.93, 6.36, 26.24], [1.83, 1.21, 26.62], [1.81, 3.92, 26.64], [2.66, 5.79, 26.88], [2.65, 9.62, 26.88], [3.26, 2.57, 27.11], [3.66, 7.68, 27.32], [4.34, 0.76, 27.58], [4.32, 4.42, 27.6], [2.49, 9.45, 28.94], [2.42, 5.98, 28.94], [3.21, 2.52, 29.17], [3.6, 7.69, 29.41], [3.97, 4.47, 29.55], [4.03, 0.51, 29.53], [5.07, 9.0, 29.49], [4.8, 6.29, 30.32], [0.1, 0.96, 30.83], [0.14, 3.69, 30.38], [1.12, 5.48, 30.34], [1.18, 9.47, 30.52], [1.76, 2.57, 30.62], [2.61, 8.01, 31.32], [2.66, 0.68, 31.1], [2.68, 4.43, 31.2], [4.0, 7.89, 43.19], [4.0, 0.44, 42.91], [5.37, 9.1, 41.24], [5.37, 1.6, 40.9], [4.0, 10.21, 39.11], [4.0, 2.72, 38.77], [5.37, 1.12, 37.04], [4.0, 9.04, 36.71], [4.02, 2.26, 34.93], [5.35, 10.14, 34.57], [3.96, 8.5, 32.91], [4.07, 1.11, 32.53], [5.37, 2.75, 43.19], [5.37, 5.57, 42.91], [1.26, 3.97, 41.24], [1.26, 6.73, 40.9], [5.37, 5.08, 39.11], [5.37, 7.86, 38.77], [1.26, 6.24, 37.04], [5.36, 3.9, 36.69], [5.35, 7.4, 34.99], [1.25, 5.05, 34.55], [5.39, 3.45, 32.85], [5.28, 6.24, 32.59], [1.27, 7.89, 43.19], [1.27, 0.44, 42.91], [2.63, 9.1, 41.24], [2.63, 1.6, 40.9], [1.26, 10.21, 39.11], [1.26, 2.72, 38.77], [2.63, 1.11, 37.03], [1.26, 9.02, 36.69], [1.25, 2.3, 34.94], [2.66, 10.13, 34.57], [1.23, 8.46, 32.93], [1.26, 1.01, 32.62], [2.63, 2.75, 43.19], [2.64, 5.57, 42.91], [4.0, 3.97, 41.24], [4.0, 6.73, 40.9], [2.63, 5.08, 39.11], [2.63, 7.86, 38.77], [3.99, 6.25, 37.05], [2.63, 3.88, 36.68], [2.64, 7.4, 34.97], [4.02, 5.03, 34.57], [2.66, 3.39, 32.96], [2.6, 6.19, 32.52]], "relaxed_positions_A": [[0.02, 9.51, 7.22], [0.02, 5.9, 7.21], [0.72, 2.57, 7.52], [0.86, 7.7, 7.75], [1.36, 4.5, 7.94], [1.37, 0.64, 7.94], [2.43, 9.01, 8.05], [2.42, 6.4, 8.06], [3.3, 1.21, 8.42], [3.3, 3.93, 8.41], [4.07, 5.76, 8.69], [4.07, 9.65, 8.7], [4.64, 2.57, 8.97], [5.16, 7.7, 9.24], [0.37, 0.75, 9.5], [0.37, 4.38, 9.5], [3.91, 9.51, 10.81], [3.91, 5.9, 10.81], [4.57, 2.57, 11.06], [4.96, 7.7, 11.27], [0.09, 4.53, 11.5], [0.09, 0.61, 11.5], [0.92, 9.05, 11.85], [0.92, 6.36, 11.85], [1.83, 1.22, 12.12], [1.83, 3.91, 12.12], [2.66, 5.75, 12.43], [2.66, 9.66, 12.43], [3.27, 2.57, 12.66], [3.65, 7.7, 12.8], [4.33, 0.76, 13.06], [4.33, 4.38, 13.06], [2.53, 9.52, 14.45], [2.53, 5.89, 14.45], [3.21, 2.57, 14.71], [3.6, 7.7, 14.86], [4.2, 4.52, 15.09], [4.2, 0.62, 15.09], [5.03, 9.05, 15.4], [5.03, 6.36, 15.4], [0.46, 1.22, 15.74], [0.46, 3.91, 15.74], [1.29, 5.75, 16.05], [1.29, 9.66, 16.05], [1.89, 2.57, 16.28], [2.28, 7.7, 16.43], [2.96, 0.76, 16.69], [2.96, 4.38, 16.69], [1.16, 9.52, 18.08], [1.16, 5.89, 18.08], [1.84, 2.57, 18.33], [2.23, 7.7, 18.48], [2.83, 4.52, 18.71], [2.83, 0.62, 18.71], [3.66, 9.05, 19.02], [3.66, 6.36, 19.02], [4.56, 1.22, 19.36], [4.56, 3.91, 19.36], [5.39, 5.75, 19.68], [5.39, 9.66, 19.68], [0.52, 2.57, 19.91], [0.91, 7.7, 20.05], [1.59, 0.76, 20.31], [1.59, 4.38, 20.31], [5.26, 9.52, 21.7], [5.26, 5.89, 21.7], [0.47, 2.57, 21.96], [0.86, 7.7, 22.1], [1.46, 4.52, 22.33], [1.46, 0.62, 22.33], [2.29, 9.05, 22.65], [2.29, 6.36, 22.65], [3.19, 1.22, 22.99], [3.19, 3.91, 22.99], [4.02, 5.75, 23.3], [4.02, 9.66, 23.3], [4.63, 2.57, 23.53], [5.01, 7.7, 23.67], [0.22, 0.76, 23.93], [0.22, 4.38, 23.93], [3.89, 9.52, 25.32], [3.89, 5.89, 25.32], [4.58, 2.57, 25.58], [4.96, 7.7, 25.73], [0.09, 4.52, 25.96], [0.09, 0.62, 25.96], [0.93, 9.04, 26.25], [0.92, 6.35, 26.25], [1.83, 1.2, 26.63], [1.81, 3.91, 26.63], [2.66, 5.78, 26.9], [2.65, 9.61, 26.91], [3.25, 2.56, 27.12], [3.66, 7.68, 27.31], [4.34, 0.73, 27.56], [4.29, 4.43, 27.55], [2.52, 9.46, 28.95], [2.48, 5.98, 28.94], [3.26, 2.52, 29.17], [3.6, 7.71, 29.44], [4.04, 4.46, 29.56], [4.06, 0.52, 29.55], [5.09, 9.0, 29.53], [4.84, 6.28, 30.32], [0.13, 1.03, 30.84], [0.31, 3.7, 29.96], [1.18, 5.47, 30.35], [1.2, 9.48, 30.54], [1.79, 2.58, 30.61], [2.6, 7.97, 31.35], [2.72, 0.69, 31.12], [2.77, 4.43, 31.21], [4.04, 7.85, 43.25], [4.04, 0.4, 42.97], [5.4, 9.06, 41.31], [5.4, 1.55, 40.96], [4.03, 10.17, 39.18], [4.03, 2.68, 38.83], [5.41, 1.11, 37.09], [4.05, 9.0, 36.76], [4.04, 2.2, 34.98], [5.41, 10.1, 34.63], [3.99, 8.51, 32.96], [4.14, 1.07, 32.55], [5.41, 2.71, 43.25], [5.41, 5.53, 42.97], [1.3, 3.93, 41.31], [1.3, 6.69, 40.96], [5.4, 5.04, 39.18], [5.4, 7.81, 38.83], [1.3, 6.23, 37.1], [5.4, 3.87, 36.76], [5.39, 7.34, 35.01], [1.29, 5.0, 34.6], [5.43, 3.44, 32.97], [5.3, 6.2, 32.59], [1.3, 7.85, 43.25], [1.3, 0.4, 42.97], [2.67, 9.06, 41.31], [2.67, 1.55, 40.96], [1.3, 10.17, 39.18], [1.3, 2.68, 38.83], [2.67, 1.09, 37.08], [1.3, 8.99, 36.75], [1.3, 2.25, 35.0], [2.69, 10.1, 34.63], [1.24, 8.45, 32.96], [1.32, 1.01, 32.65], [2.67, 2.71, 43.25], [2.67, 5.53, 42.97], [4.03, 3.93, 41.31], [4.04, 6.69, 40.96], [2.67, 5.04, 39.18], [2.67, 7.81, 38.83], [4.03, 6.25, 37.1], [2.67, 3.85, 36.74], [2.66, 7.37, 34.99], [4.05, 4.99, 34.63], [2.71, 3.39, 32.99], [2.64, 6.16, 32.6]], "largest_force_eV_per_A": 0.045}, "notes_on_the_results": {"warnings": ["The Fermi level has reached r²SCAN's own conduction band, whose carriers hold it back, so the barriers are less sure. The edges are read just behind the relaxed atoms."]}, "run_times": ["structure search with the learned potential PET-MAD and D3 (160 atoms): 402 s on 16 vCPUs (AMD EPYC).", "r²SCAN+rVV10 potentials and edges of a bulk crystal in our DFT code (16 atoms): 6 s on 16 vCPUs (AMD EPYC).", "HSE06 band edges of a bulk crystal in our DFT code (16 atoms): 13 s on 16 vCPUs (AMD EPYC).", "r²SCAN+rVV10 relaxation of a slab in our DFT code, 3 runs (48 to 160 atoms): 82 to 980 s each on 16 vCPUs (AMD EPYC).", "r²SCAN+rVV10 single point of a slab in our DFT code (160 atoms): 224 s on 60 vCPUs (Intel Xeon).", "r²SCAN+rVV10 single point of a slab in our DFT code, 2 runs (48 to 112 atoms): 49 to 113 s each on 16 vCPUs (AMD EPYC)."]}